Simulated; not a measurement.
{"formula": "Sr3P2S8", "space_group": "R-3c", "property": "effective masses", "method": {"name": "r²SCAN+rVV10 without spin–orbit coupling or phonons, as the bare bands' conductivity masses, averaged over each edge's carriers at 300 K", "program": "The DFT code and BoltzTraP2 26.3.1", "known_error": "We have no test on bands as narrow as its holes', whose masses depend strongly on the functional, and whose real carriers often hop as small polarons, while in our tests the electrons' masses of 12 semiconductors were 8% off HSE06's."}, "notes": ["A carrier's mass is the harmonic mean over directions.", "The distance to the next band is the least at one k-point, among the states within 0.1 eV of the edge.", "Coordinates of k are in the reciprocal axes of the conventional cell.", "The remaining notes are on the crystal's structure and ground state.", "The gap in r²SCAN+rVV10 is typically 20 to 30% too narrow, by our tests."], "structure": {"cell": {"a": 9.213, "c": 27.458}, "sites": [["Sr", "18e", 0.3184, 0, 0.25], ["P", "12c", 0, 0, 0.1588], ["S", "12c", 0, 0, 0.0833], ["S", "36f", 0.0357, 0.2253, 0.683]], "relaxed_in": "r²SCAN+rVV10", "starting_structure": "a guess, made by putting other elements into another crystal's structure, and relaxing or resizing it with learned potentials"}, "values": {"electron_mass_mₑ": 1.3, "electron_masses_by_direction_mₑ": {"in the ab plane": 2.5, "along c": 0.65}, "electron_density_of_states_mass_mₑ": 4.3, "effective_density_of_conduction_states_at_300_K_per_cm3": 2.3e+20, "conduction_bottom_at": "near k = (0.5, 0, 0)", "distance_to_the_next_conduction_band_eV": 0.0, "hole_mass_mₑ": 3.8, "hole_masses_by_direction_mₑ": {"in the ab plane": 3.3, "along c": 5.8}, "hole_density_of_states_mass_mₑ": 9.5, "effective_density_of_valence_states_at_300_K_per_cm3": 7.3e+20, "valence_top_at": "near k = (0.41, 0, 0.15)", "distance_to_the_next_valence_band_eV": 0.0}, "ground_state": {"method": "r²SCAN+rVV10", "program": "dft", "energy_above_hull_meV_per_atom": 0, "magnetic_order": "none"}, "notes_on_the_results": {"notes": ["The remaining notes are on the crystal's structure and ground state.", "An estimate puts this formula's other structure higher. It rests on a stored DFT result in the DFT code's r²SCAN, shifted by a fit to the scale of the DFT code's r²SCAN+rVV10. Only the shift depends on a structure that a learned potential relaxed."]}, "run_times": {"this_property": ["r²SCAN+rVV10 single point with band energies, 6 runs (26 atoms, 16 k-points): from 9 s (bands at 16 k-points) to 78 s (bands at 320 k-points) on 16 vCPUs (AMD EPYC), summing to 4.0 min.", "r²SCAN+rVV10 single point with band energies (26 atoms, 16 k-points, bands at 2 k-points): 11 s on 4 vCPUs (AMD EPYC).", "BoltzTraP2, band interpolation and Boltzmann transport (26 atoms, 11 bands, 453 irreducible k-points): 13 s on 4 vCPUs (AMD EPYC).", "Together these used 66 vCPU-minutes."]}}